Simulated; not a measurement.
{"formula": "Ca3P6O6N8", "space_group": "P-3", "property": "dielectric response", "method": {"name": "r²SCAN perturbation theory, at 0 K", "program": "dft", "known_error": "In our tests against measurements, in r²SCAN, electronic permittivities of main-group and closed-shell compounds were typically 4% too high (65 crystals), and static ones from 20 to 40 were 16% off (20, mostly measured at room temperature)."}, "notes": ["The indices and the reflectance, at normal incidence, hold well below the gap and above the vibrations, and the polarisability is by Clausius and Mossotti's relation. A single permittivity is a mean over directions, and the single index and the reflectance follow from the mean electronic permittivity. The principal indices are listed lowest first, and the birefringence is their spread.", "Tensors have x along a and y in the plane of a and b, and a Born tensor is that of the atom at its site's listed position, with a row for each direction of the field. An element's sites are numbered in the structure's order.", "The listed frequencies are harmonic, at Γ and transverse, with each degenerate set given once. Stability away from Γ wasn't calculated.", "The remaining notes are on the crystal's structure and ground state.", "The gap in r²SCAN is typically 20 to 30% too narrow, by our tests."], "values": {"static_permittivity": 29.3, "electronic_permittivity": 3.56, "ionic_permittivity": 25.7, "refractive_index": 1.89, "principal_refractive_indices": [1.831, 1.912, 1.912], "birefringence": 0.081, "reflectance_below_the_gap": 0.094, "electronic_polarisability_Å3_per_formula_unit": 29.0, "static_permittivity_tensor": [[37.8, 0, 0], [0, 37.8, 0], [0, 0, 12.4]], "electronic_permittivity_tensor": [[3.66, 0, 0], [0, 3.66, 0], [0, 0, 3.35]], "born_charges_e": [{"site": "Ca1", "mean": 2.68, "tensor": [[2.65, 0.17, 0], [-0.17, 2.65, 0], [0, 0, 2.73]]}, {"site": "Ca2", "mean": 2.65, "tensor": [[2.48, -0.05, 0], [0.05, 2.48, 0], [0, 0, 3.0]]}, {"site": "P", "mean": 3.63, "tensor": [[4.04, -0.24, 0.58], [-0.21, 3.77, 0.38], [-0.18, 0.12, 3.07]]}, {"site": "O", "mean": -1.83, "tensor": [[-1.55, 0.01, 0.25], [-0.1, -1.64, 0.13], [0.27, 0.1, -2.29]]}, {"site": "N1", "mean": -2.55, "tensor": [[-3.15, -0.08, 0], [0.08, -3.15, 0], [0, 0, -1.37]]}, {"site": "N2", "mean": -2.28, "tensor": [[-2.84, -0.84, -0.77], [-0.78, -2.22, -0.33], [-0.39, -0.26, -1.77]]}], "infrared_active_frequencies_cm-1": [60, 92, 147, 178, 202, 219, 250, 313, 345, 402, 444, 502, 561, 578, 649, 754, 886, 906, 1040, 1073, 1191, 1240], "permittivity_that_each_adds": [20.3, 0.86, 0.33, 1.14, 0.61, 0.06, 0.01, 0.08, 0.04, 0.3, 0.48, 0.0, 0.44, 0.01, 0.01, 0.0, 0.05, 0.53, 0.18, 0.04, 0.19, 0.05], "other_optical_frequencies_cm-1": [91, 156, 175, 185, 206, 222, 300, 323, 371, 390, 458, 468, 543, 586, 654, 775, 815, 955, 1058, 1105, 1147, 1204], "highest_polar_longitudinal_frequency_cm-1": 1281}, "structure": {"cell": {"a": 7.224, "c": 5.834}, "sites": [["Ca", "1a", 0, 0, 0], ["Ca", "2d", "1/3", "2/3", 0.1184], ["P", "6g", 0.1779, 0.3966, 0.6172], ["O", "6g", 0.0748, 0.3605, 0.8532], ["N", "2d", "1/3", "2/3", 0.5878], ["N", "6g", 0.0334, 0.3338, 0.3896]], "relaxed_in": "r²SCAN", "starting_structure": "a guess, made by putting other elements into another crystal's structure, and relaxing or resizing it with learned potentials"}, "ground_state": {"method": "r²SCAN", "program": "dft", "energy_above_hull_meV_per_atom": 4, "magnetic_order": "none"}, "notes_on_the_results": {"notes": ["Of the 25.7 that the ions add to the mean permittivity, 20.3 comes from the vibration at 60 cm⁻¹ (kinetic energy 77% Ca). The polar vibrations' mean frequency, weighted by what each adds and taken over inverse squares, is 67 cm⁻¹.", "The lowest optical vibration's kinetic energy is 77% Ca, and the highest one's 84% N and 16% P.", "The structure's symmetry forbids piezoelectricity."]}, "run_times": {"this_property": ["r²SCAN DFPT Γ-point phonons, permittivity and Born charges with their ground state (23 atoms, 4×4×4 k-mesh, further k-points of its own for the field's response): 43 s on 16 vCPUs (AMD EPYC)."]}}